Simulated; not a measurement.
{"series": "Interstitial F at the dislocations of Cu", "what_changes": "the dislocation", "about": "These values are gathered from the members' own records, and the series may have further members that aren't given here. A pair of members is compared in the methods that have both. The methods disagree on it if two put it in opposite orders, each by more than any stated margin, and it's otherwise too close to tell if one is within that margin. Signs are counted likewise. A percentage is null where the mean size is within the margin. Agreement between methods doesn't show that they're right.", "quantities": [{"quantity": "the binding energy at the best place found, in eV (positive for attraction)", "methods_and_checks": ["Plane-wave PAW DFT, on periodic arrays of dislocations 1 to 4 nm apart. PBEsol relaxed the structures, or RPBE those of Fe, Co and Ni, and the other methods are single points. This kind of calculation narrowly missed its check against measurements. r²SCAN gave 9 of 13 bindings within a factor of 1.5 (median error 18%), while H in Al, N in Fe, O in Ta and Ag in Al were 36 to 70% too weak. Differences between like cases had 13 of 16 signs right, but a median error of 53%, where 50% was allowed. That covers only the hosts Al, Fe, Ni, Cu, Ag, Ta and W."], "members": [{"member": "1/2⟨110⟩ 60° dislocation", "RPBE": 1.0}, {"member": "1/2⟨110⟩ edge dislocation"}]}]}